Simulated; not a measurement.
{"formula": "FrAuUTe3", "space_group": "Cmcm", "property": "Bader charges", "method": {"name": "r²SCAN+rVV10, with Bader's analysis of the density", "program": "our DFT code", "known_error": "In our tests on over 100 crystals, our DFT code's and VASP's mean charges of an element differed by 0.01 e in the median, and by about 0.3 e at most, in perchlorates, where our DFT code's match a calculation with all the electrons."}, "notes": ["Sites are numbered by element in the order of the structure's list, and are given only where an element's atoms differ by 0.05 e or more.", "A Bader charge is not an oxidation state: in a salt it's usually smaller, and in an alloy it also counts how the atoms share the space.", "Our own script averages the atoms' charges, and gives any maximum of the density on a bond between two like atoms of a non-metal or metalloid to those atoms.", "The values leave out spin–orbit coupling.", "The remaining notes are on the crystal's structure and ground state.", "Nearly all the compounds of Fr from which the hull is built are copies of like elements' compounds, so a missing competing phase is likelier than usual.", "A partly filled 5f shell has several states in r²SCAN, and a calculation can end in one that is up to 0.1 eV per atom above the lowest, with another gap and another ranking of the magnetic orders.", "The ground state's moments on uranium are the spins alone, without the orbital moments that spin–orbit coupling brings. The real moments on uranium, and their order, may be quite different, or they may vanish.", "Spin–orbit coupling, which is left out, splits the 5f bands of uranium, and may change the band gap markedly.", "With moments on an open 5f shell, the gap in r²SCAN+rVV10 was typically one to two thirds of HSE06's in our tests, both without spin–orbit coupling, which may narrow them.", "r²SCAN+rVV10 can choose the wrong magnetic order, or give one to a crystal that really has none."], "values": {"mean_charges_e": {"Fr": 0.78, "Au": -0.4, "U": 1.78, "Te": -0.72}, "charges_of_unlike_sites_e": {"Te1": -0.6, "Te2": -0.78}, "mean_basin_volumes_Å3": {"Fr": 42.3, "Au": 26.3, "U": 22.3, "Te": 41.7}}, "structure": {"cell": {"a": 4.396, "b": 17.165, "c": 11.442}, "sites": [["Fr", "4c", 0, 0.2517, 0.25], ["Au", "4c", 0, 0.5384, 0.25], ["U", "4a", 0, 0, 0], ["Te", "4c", 0, 0.9378, 0.25], ["Te", "8f", 0, 0.3766, 0.5478]], "relaxed_in": "r²SCAN+rVV10", "starting_structure": "a guess, made by putting other elements into another crystal's structure, with its cell estimated from like compounds, by learned potentials and a fit to DFT's volumes"}, "ground_state": {"method": "r²SCAN+rVV10", "program": "our DFT code", "energy_above_hull_meV_per_atom": 0, "magnetic_order": "antiferromagnetic"}, "run_times": {"this_property": ["Our DFT code, r²SCAN+rVV10 single point with Bader charges (24 atoms, 48 k-points, spin-polarised): 34 min on 16 vCPUs (Intel Xeon)."]}}